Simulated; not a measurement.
{"formula": "Ti2Rh5Au", "space_group": "Pbam", "property": "Bader charges", "method": {"name": "r²SCAN, with Bader's analysis of the density", "program": "our DFT code", "known_error": "In our tests on over 100 crystals, our DFT code's and VASP's mean charges of an element differed by 0.01 e in the median, and by about 0.3 e at most, in perchlorates, where our DFT code's match a calculation with all the electrons."}, "notes": ["A Bader charge is not an oxidation state: in a salt it's usually smaller, and in an alloy it also counts how the atoms share the space.", "Our own script averages the atoms' charges, and gives any maximum of the density on a bond between two like atoms of a non-metal or metalloid to those atoms.", "Electrons between the atoms, as in an electride, count as an atom's unless the density has a maximum there.", "The values leave out spin–orbit coupling."], "values": {"mean_charges_e": {"Ti": 1.57, "Rh": -0.48, "Au": -0.73}, "mean_basin_volumes_Å3": {"Ti": 9.0, "Rh": 15.7, "Au": 18.1}}, "structure": {"cell": {"a": 5.435, "b": 10.884, "c": 3.881}, "sites": [["Ti", "4g", 0.2304, 0.1318, 0], ["Rh", "2b", 0, 0, 0.5], ["Rh", "4g", 0.2485, 0.3724, 0], ["Rh", "4h", 0.0051, 0.7534, 0.5], ["Au", "2d", 0, 0.5, 0.5]], "relaxed_in": "r²SCAN", "starting_structure": "a guess, made by putting other elements into another crystal's structure, and relaxing or resizing it with learned potentials"}, "ground_state": {"method": "r²SCAN", "program": "our DFT code", "energy_above_hull_meV_per_atom": 0, "magnetic_order": "none"}, "run_times": {"this_property": ["Our DFT code, r²SCAN single point with Bader charges (16 atoms, 420 k-points): 16 s on 16 vCPUs (AMD EPYC)."]}}